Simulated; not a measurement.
{"material": "Pnma Pd₃B(001) on F-43m ZnTe(110)", "family": "metals on semiconductors and insulators", "design": {"substrate": "ZnTe", "film": "Pd3B", "fit": 1}, "method": "One abrupt interface between two stoichiometric slabs in vacuum, at 0 K, with the film strained to the substrate. Indices are on the axes of each space group's standard setting. Each crystal was relaxed beforehand in r²SCAN+rVV10 in VASP. The learned potential PET-MAD ranked its faces and endings, and with D3 chose the arrangement, and but for magnetic metals and some other magnets set the film's thinning and inner displacements and each slab's far face, which DFT holds as they are. r²SCAN+rVV10 in our DFT code (PAW, 480 eV, dipole correction) relaxed up to 6 Å on each side of the interface, and the same atoms of each slab alone, for up to three pairs of endings. The values are those of the pair with the highest work of separation less the cost of its two cuts, which is the potential's less what the bare slabs gain in DFT. Band edges are those of the unstrained bulk crystals in HSE06, plus any spin–orbit shift from r²SCAN in VASP, lined up by the atoms' potentials in each slab's middle, and followed to the interface along any field there.", "check_against_measurements": {"summary": "The barriers were compared with published measurements on 249 pairs, whatever face was measured and with a pair's two barriers related by its measured gap, and were 0.45 eV off for electrons and 0.53 for holes (root mean square), with the largest misses on wide gaps. Their differences between two substrates under one metal beat predicting none, though for electrons only narrowly without the gaps of over 5 eV, but those between two metals on one substrate didn't: they were 0.44 eV off against 0.38, though 70% of those measured at 0.2 eV or more had the right sign. The works were compared with those of 62 pairs, mostly from liquid drops on ceramics or glass and then raised by 28% (the median by which the solid metals' calculated surface energies exceed their liquids' measured surface tensions), and were 0.76 J/m² too high on average, most of all on nitrides, SiC and diamond, and their differences were worse than predicting none (1.04 against 0.54 J/m²). The dipole is unchecked. Where two metals' barriers were calculated to differ by 0.65 eV or more, the measured difference was typically a third of that, so a ranking of metals is the calculation's, and may not hold in real contacts. The 25 electron barriers that were calculated at 0.6 eV or less, with 1.5 eV or more for holes, were 0.5 eV too low on average. About a fifth of the library was added after this comparison: most of its magnets, ordered alloys and semimetals, every crystal of over 24 atoms, and those with Pr, Nd or a noble gas. Eleven electron barriers with those metals, seven of them Cr's, were then 0.77 eV off, or 0.43 without Cr on BN, which was 2.2 eV too low. Three more were stopped unfinished.", "properties": {"electron barrier": {"bar": "missed, with an error in a change of substrate of 0.63 eV, against a bar of 0.40 and 1.31 for predicting no change", "least_change_taken_as_resolved": "0.65 eV"}, "hole barrier": {"bar": "missed, with an error in a change of substrate of 0.80 eV, against a bar of 0.40 and 1.71 for predicting no change", "least_change_taken_as_resolved": "0.8 eV"}}, "failed": {"a barrier's change between two metals on one substrate": "an error of 0.44 eV, against a bar of 0.40 and 0.38 for predicting no change", "work of separation": "an error in a change of 1.04 J/m², against a bar of 0.45 and 0.54 for predicting no change"}}, "known_limit": "Against measurements of liquid metals on crystals with a gap, this method's works of separation did worse than predicting no change. They are those of ideal, clean faces, and can be many times the measured ones, above all on diamond, SiC and nitrides. Our DFT code often warns that a k-mesh, which is shifted off Γ, lacks the crystal's symmetry. For 107 bulk crystals with that warning, the HSE06 gaps were within 0.1 eV of VASP's. Its effect on the slabs is untested.", "warnings": ["Nothing tests how far the two crystals would react in time, or whether this interface could be grown. Other faces, endings or oxygen contents can give very different values."], "caution": "Some of these results are doubtful; see the notes after them.", "substrate": {"formula": "ZnTe", "space_group": "F-43m", "lattice_lengths_A": [6.085, 6.085, 6.085], "face": "(110)", "cells_in_the_ending": 1, "outer_planes_before_relaxing": "ZnTe, ZnTe at 2.2 Å", "on_the_relaxed_bare_face": "each element's outermost atom lies at a depth of 0.0 Å for Te and 0.7 Å for Zn", "hse06_gap_eV": 2.03, "r2scan_rvv10_gap_without_spin_orbit_coupling_eV": 1.83, "spin_orbit_coupling_included": true, "bare_ionisation_energy_eV": 5.37, "bare_electron_affinity_eV": 3.33}, "film": {"formula": "Pd3B", "space_group": "Pnma", "lattice_lengths_A": [5.474, 7.608, 4.852], "face": "(001)", "cells_in_the_ending": 1, "outer_planes_before_relaxing": "B, Pd₃ at 0.5 Å, Pd₃ at 1.3 Å, B at 1.8 Å", "on_the_relaxed_bare_face": "each element's outermost atom lies at a depth of 0.0 Å for B and 0.1 Å for Pd", "note": "The lattice lengths are the unstrained crystal's, and the bare levels the strained film's.", "bare_work_function_eV": 5.01}, "fit": "2 cells of Pd₃B(001) on 3 of ZnTe(110), with [010] along [1-1-2], in 78.6 Å² and 134 atoms; the film is strained by −2.0% and −3.7% in the plane and +3.7% along its normal", "values": {"electron_barrier_eV": 1.22, "hole_barrier_eV": 0.81, "work_of_separation_J_per_m2": 1.35, "shortest_distance_across_A": 2.47, "interface_dipole_eV": 0.45}, "standard_errors": {}, "definitions": {"electron_barrier_eV": "The substrate's conduction edge less the Fermi level.", "hole_barrier_eV": "The Fermi level less the substrate's valence edge.", "work_of_separation_J_per_m2": "The energy to part the interface into two relaxed slabs, with the film still strained.", "shortest_distance_across_A": "The shortest distance between an atom of the substrate and one of the film.", "interface_dipole_eV": "How far joining raises the film's levels against the substrate's, from where a common vacuum level puts them."}, "search": ["the learned potential PET-MAD, with D3's dispersion, relaxed 32 placings, and has a work of separation of 1.45 J/m² for this one", "ZnTe ends, before relaxing and in one cell of its face, in ZnTe, ZnTe at 2.2 Å", "Pd₃B ends, before relaxing and in one cell of its face, in B, Pd₃ at 0.5 Å, Pd₃ at 1.3 Å, B at 1.8 Å"], "other_endings": [], "bonding": "shortest distance across 2.47 Å (Pd–Zn, the film's atom first); contacts within 1.17 times their covalent radii and 0.7 Å of both atoms' shortest: Pd–Zn 14.0 per nm² at 2.47–2.94 Å, Pd–Te 15.3 per nm² at 2.63–3.06 Å", "structure": {"cell_A": [[4.303, 6.085, 0.0], [-8.606, 6.085, 0.0], [0.0, 0.0, 43.2]], "symbols": "Zn Te Zn Te Zn Te Zn Te Zn Te Zn Te Zn Te Zn Te Zn Te Zn Te Zn Te Zn Te Zn Te Zn Te Zn Te Zn Te Zn Te Zn Te Zn Te Zn Te Zn Te Zn Te Zn Te Zn Te Zn Te Zn Te Zn Te B Pd Pd Pd Pd Pd Pd B B Pd Pd Pd Pd Pd Pd B B Pd Pd Pd Pd Pd Pd B B Pd Pd Pd Pd Pd Pd B B Pd Pd Pd Pd Pd Pd B B Pd Pd Pd Pd Pd Pd B B Pd Pd Pd Pd Pd Pd B B Pd Pd Pd Pd Pd Pd B B Pd Pd Pd Pd Pd Pd B B Pd Pd Pd Pd Pd Pd B", "substrate_atoms": 54, "positions_from_the_learned_potential_A": [[-4.31, 5.62, 7.23], [-2.15, 10.49, 6.51], [-2.15, 9.14, 8.77], [-4.31, 7.61, 8.87], [-4.3, 12.16, 11.02], [-2.15, 10.63, 10.97], [-2.15, 9.13, 13.14], [-4.3, 7.61, 13.14], [-4.3, 6.09, 15.29], [-2.15, 10.65, 15.29], [-2.15, 9.13, 17.44], [-4.3, 7.61, 17.44], [-4.3, 6.1, 19.61], [-6.44, 4.56, 19.64], [-2.18, 9.14, 21.8], [-4.29, 7.57, 21.81], [-4.15, 6.32, 24.2], [-2.41, 10.64, 24.07], [-4.31, 11.7, 7.23], [2.15, 4.4, 6.51], [2.15, 3.06, 8.77], [-0.0, 1.53, 8.87], [0.0, 6.07, 11.02], [2.15, 4.55, 10.97], [-6.45, 9.13, 13.14], [-0.0, 1.52, 13.14], [0.0, 0.0, 15.29], [2.15, 4.56, 15.29], [2.15, 3.04, 17.44], [-0.0, 1.52, 17.44], [-4.3, 12.14, 19.58], [2.13, 4.58, 19.54], [-6.48, 8.92, 21.47], [-0.08, 1.43, 21.81], [0.51, 2.52, 24.56], [2.05, 4.4, 23.58], [-0.01, 5.62, 7.23], [-2.15, 4.4, 6.51], [-2.15, 3.06, 8.77], [-0.0, 7.61, 8.87], [-4.3, 6.07, 11.02], [-2.15, 4.55, 10.97], [-2.15, 3.04, 13.14], [0.0, 7.61, 13.14], [-0.0, 6.09, 15.29], [-2.15, 4.56, 15.29], [-2.15, 3.04, 17.44], [-0.0, 7.61, 17.44], [0.01, 6.13, 19.61], [-2.13, 4.63, 19.52], [-2.12, 3.06, 21.55], [0.02, 7.67, 21.78], [0.98, 6.75, 24.13], [-2.21, 4.67, 23.7], [-3.93, 9.54, 36.69], [0.56, 1.8, 36.64], [2.35, 6.79, 36.63], [0.75, 4.53, 36.63], [-4.14, 11.37, 35.91], [-5.73, 9.13, 35.92], [-5.88, 6.36, 35.74], [2.43, 5.04, 35.31], [-7.38, 7.41, 34.76], [0.9, 6.12, 34.25], [-0.82, 1.13, 34.13], [0.74, 3.33, 34.13], [-7.28, 5.7, 33.35], [-5.72, 7.9, 33.35], [3.05, 4.6, 33.27], [-0.96, 2.88, 32.77], [-4.03, 9.61, 32.24], [0.56, 1.8, 31.75], [2.3, 6.78, 31.64], [0.74, 4.59, 31.63], [-4.16, 11.34, 30.89], [-5.73, 9.14, 30.77], [-5.87, 6.38, 30.75], [2.44, 5.06, 30.28], [-7.36, 7.52, 29.74], [0.91, 6.12, 29.3], [-0.86, 1.15, 29.22], [0.73, 3.34, 29.04], [-7.27, 5.75, 28.46], [-5.73, 7.95, 28.09], [3.12, 4.67, 28.16], [-1.0, 2.81, 27.81], [-4.16, 9.24, 27.41], [0.26, 1.48, 26.8], [1.82, 6.84, 26.54], [1.0, 4.22, 26.43], [3.86, 6.34, 24.38], [-4.79, 9.92, 25.57], [-6.06, 6.52, 25.76], [3.61, 5.76, 26.43], [0.37, 6.5, 36.69], [-3.74, 4.84, 36.64], [-1.95, 9.84, 36.63], [-3.55, 7.58, 36.63], [0.16, 8.33, 35.91], [-1.43, 6.08, 35.92], [-1.58, 3.32, 35.74], [-1.87, 8.09, 35.31], [-3.08, 4.37, 34.76], [-3.4, 9.17, 34.25], [-5.12, 4.17, 34.13], [-3.57, 6.37, 34.13], [-2.98, 2.65, 33.35], [-1.42, 4.86, 33.35], [-1.25, 7.65, 33.27], [-5.26, 5.92, 32.77], [0.27, 6.57, 32.24], [-3.74, 4.84, 31.75], [-2.0, 9.83, 31.64], [-3.56, 7.63, 31.63], [0.14, 8.3, 30.86], [-1.43, 6.11, 30.82], [-1.59, 3.35, 30.74], [-1.86, 8.09, 30.23], [-3.13, 4.45, 29.74], [-3.38, 9.17, 29.3], [-5.15, 4.16, 29.12], [-3.6, 6.38, 29.06], [-3.0, 2.7, 28.4], [-1.42, 4.84, 28.24], [-1.16, 7.6, 28.13], [-5.29, 5.87, 27.68], [0.17, 5.9, 27.39], [-3.83, 4.86, 26.66], [-2.21, 9.92, 26.64], [-3.47, 7.5, 26.44], [-0.08, 8.89, 24.98], [-1.03, 6.16, 25.68], [-1.65, 3.23, 25.82], [-1.5, 8.09, 26.11]], "relaxed_positions_A": [[-4.31, 5.62, 7.23], [-2.15, 10.49, 6.51], [-2.15, 9.14, 8.77], [-4.31, 7.61, 8.87], [-4.3, 12.16, 11.02], [-2.15, 10.63, 10.97], [-2.15, 9.13, 13.14], [-4.3, 7.61, 13.14], [-4.3, 6.09, 15.29], [-2.15, 10.65, 15.29], [-2.15, 9.13, 17.44], [-4.3, 7.61, 17.44], [-4.29, 6.1, 19.62], [-6.43, 4.56, 19.63], [-2.14, 9.15, 21.83], [-4.26, 7.59, 21.8], [-4.09, 6.43, 24.23], [-2.43, 10.65, 24.09], [-4.31, 11.7, 7.23], [2.15, 4.4, 6.51], [2.15, 3.06, 8.77], [-0.0, 1.53, 8.87], [0.0, 6.07, 11.02], [2.15, 4.55, 10.97], [-6.45, 9.13, 13.14], [0.0, 1.52, 13.14], [0.0, 0.0, 15.29], [2.15, 4.56, 15.29], [2.15, 3.04, 17.44], [0.0, 1.52, 17.44], [-4.29, 12.13, 19.58], [2.14, 4.57, 19.54], [-6.47, 8.92, 21.48], [-0.05, 1.41, 21.8], [0.41, 2.56, 24.57], [2.0, 4.39, 23.61], [-0.01, 5.62, 7.23], [-2.15, 4.4, 6.51], [-2.15, 3.06, 8.77], [-0.0, 7.61, 8.87], [-4.3, 6.07, 11.02], [-2.15, 4.55, 10.97], [-2.15, 3.04, 13.14], [0.0, 7.61, 13.14], [0.0, 6.09, 15.29], [-2.15, 4.56, 15.29], [-2.15, 3.04, 17.44], [0.0, 7.61, 17.44], [0.02, 6.13, 19.62], [-2.12, 4.63, 19.51], [-2.09, 3.04, 21.54], [0.05, 7.66, 21.76], [0.93, 6.76, 24.14], [-2.33, 4.57, 23.71], [-3.92, 9.54, 36.72], [0.57, 1.8, 36.67], [2.36, 6.79, 36.66], [0.76, 4.53, 36.66], [-4.13, 11.37, 35.94], [-5.72, 9.12, 35.95], [-5.87, 6.35, 35.76], [2.44, 5.04, 35.34], [-7.37, 7.41, 34.79], [0.91, 6.12, 34.28], [-0.81, 1.13, 34.16], [0.75, 3.32, 34.16], [-7.28, 5.69, 33.38], [-5.71, 7.9, 33.38], [3.06, 4.6, 33.3], [-0.95, 2.87, 32.8], [-4.02, 9.61, 32.26], [0.57, 1.8, 31.78], [2.31, 6.78, 31.67], [0.75, 4.58, 31.66], [-4.15, 11.33, 30.92], [-5.73, 9.13, 30.79], [-5.85, 6.37, 30.78], [2.45, 5.06, 30.3], [-7.32, 7.54, 29.78], [0.92, 6.11, 29.3], [-0.85, 1.14, 29.25], [0.71, 3.34, 29.06], [-7.26, 5.75, 28.51], [-5.73, 7.96, 28.12], [3.1, 4.68, 28.16], [-1.0, 2.77, 27.82], [-4.17, 9.28, 27.42], [0.29, 1.44, 26.8], [1.81, 6.83, 26.52], [0.94, 4.23, 26.47], [3.81, 6.35, 24.37], [-4.81, 9.9, 25.55], [-6.02, 6.48, 25.8], [3.58, 5.76, 26.39], [0.38, 6.5, 36.72], [-3.73, 4.84, 36.67], [-1.94, 9.83, 36.66], [-3.54, 7.57, 36.66], [0.17, 8.33, 35.94], [-1.42, 6.08, 35.95], [-1.57, 3.31, 35.76], [-1.86, 8.08, 35.34], [-3.07, 4.37, 34.79], [-3.39, 9.16, 34.28], [-5.12, 4.17, 34.16], [-3.56, 6.37, 34.16], [-2.97, 2.65, 33.38], [-1.41, 4.85, 33.38], [-1.24, 7.64, 33.3], [-5.25, 5.92, 32.8], [0.28, 6.57, 32.26], [-3.73, 4.84, 31.78], [-1.99, 9.82, 31.67], [-3.55, 7.62, 31.66], [0.15, 8.29, 30.89], [-1.41, 6.11, 30.85], [-1.58, 3.34, 30.78], [-1.85, 8.1, 30.27], [-3.11, 4.43, 29.77], [-3.39, 9.17, 29.31], [-5.14, 4.16, 29.15], [-3.6, 6.38, 29.09], [-3.01, 2.69, 28.44], [-1.43, 4.83, 28.26], [-1.19, 7.6, 28.16], [-5.26, 5.88, 27.72], [0.13, 5.96, 27.39], [-3.81, 4.87, 26.7], [-2.2, 9.93, 26.66], [-3.48, 7.52, 26.47], [-0.09, 8.91, 24.99], [-1.1, 6.12, 25.7], [-1.67, 3.22, 25.87], [-1.52, 8.08, 26.1]], "largest_force_eV_per_A": 0.015}, "notes_on_the_results": {"warnings": ["The joined cell has rearranged, moving an atom of Zn in ZnTe by 2.7 Å and an atom of Pd in Pd₃B by 2.0 Å, and another search could end elsewhere.", "The crystals have begun to react or mix, and the values include that. These atoms have lost at least half of their shortest bonds to their own crystal, and are bonded to the other: 3 Pd of Pd₃B (from B to Zn)."]}, "run_times": ["structure search with the learned potential PET-MAD and D3 (134 atoms): 336 s on 16 vCPUs (AMD EPYC).", "r²SCAN+rVV10 potentials and edges of a bulk crystal in our DFT code (2 atoms): 4 s on 16 vCPUs (AMD EPYC).", "HSE06 band edges of a bulk crystal in our DFT code (2 atoms): 26 s on 16 vCPUs (Intel Xeon).", "r²SCAN+rVV10 relaxation of a slab in our DFT code, 3 runs (54 to 134 atoms): 25 to 429 s each on 16 vCPUs (AMD EPYC, Intel Xeon).", "r²SCAN+rVV10 single point of a slab in our DFT code, 3 runs (54 to 134 atoms): 108 to 563 s each on 16 vCPUs (Intel Xeon)."]}